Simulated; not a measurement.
{"series": "Adsorption of OHx on β-Si₃N₄(0001) with 6.0 OH and 6.0 NH per nm²", "what_changes": "the number of H", "about": "These values are gathered from the members' own records, and the series may have further members that aren't given here. A pair of members is compared in the methods that have both. The methods disagree on it if two put it in opposite orders, each by more than any stated margin, and it's otherwise too close to tell if one is within that margin. Signs are counted likewise. A percentage is null where the mean size is within the margin. Agreement between methods doesn't show that they're right.", "quantities": [{"quantity": "adsorption energy, in eV", "methods_and_checks": ["Plane-wave PAW DFT, with one adsorbate in a periodic slab's cell. A learned potential proposed the poses, r²SCAN+rVV10 relaxed the best, and the other functionals took its lowest structure, which they relaxed again on metals and left as it was elsewhere, so another form may be lower in them. Each value is for the lowest structure found in which the adsorbate stays whole, counted from the clean slab and the free adsorbate, and is negative for binding. A member that reacted in every start, or in effect in its lowest structure, is missing. Reactions weren't searched for and no barrier was calculated, so a member with no remark on a lower product may be only metastable too. Members can also differ in their cell, as each one's coverage shows, and unlike surfaces in their slab's thickness and in how fully they're ended."], "members": [{"member": "O", "note": "0.7 per nm²; O bonded to the surface's Si at 1.66 Å, hydrogen-bonded, with 1 Si–N bond of the slab opened, reaching below the outermost atoms; counted from a metastable form of the clean slab; its class is unchecked against measurements", "r²SCAN+rVV10": -2.4, "rev-vdW-DF2": -2.68, "RPBE-D3": -2.24, "HSE06-D3": -2.24, "ωB97M-V": -2.38}, {"member": "OH", "note": "0.7 per nm²; hydrogen-bonded; counted from a metastable form of the clean slab; on a denser k-mesh than usual; this state may have a partly filled band, so its energy may depend more than usual on the coverage; the search also met a lower product of a reaction, at -1.19 eV in r²SCAN+rVV10; that product may have a partly filled band, so its energy may depend more than usual on the coverage; its class is unchecked against measurements; its own record has a doubt", "r²SCAN+rVV10": -1.04, "rev-vdW-DF2": -1.46, "RPBE-D3": -1.13}, {"member": "H2O", "note": "0.7 per nm²; hydrogen-bonded; counted from a metastable form of the clean slab; its class is unchecked against measurements", "r²SCAN+rVV10": -0.63, "rev-vdW-DF2": -0.57, "RPBE-D3": -0.48, "HSE06-D3": -0.58, "ωB97M-V": -0.58}], "agreement": {"margin": 0.05, "all methods": {"on_each_member's_sign": {"agree": 3, "disagree": 0}, "on_each_pair's_order": {"agree": 3, "disagree": 0}}, "rev-vdW-DF2 against r²SCAN+rVV10": {"on_each_member's_sign": {"agree": 3, "disagree": 0}, "on_each_pair's_order": {"agree": 3, "disagree": 0}, "mean_difference": -0.213, "mean_absolute_difference_as_percent_of_the_mean_size": 18.7, "mean_absolute_difference_in_changes_between_members_as_percent_of_their_mean_size": 27.1}, "RPBE-D3 against r²SCAN+rVV10": {"on_each_member's_sign": {"agree": 3, "disagree": 0}, "on_each_pair's_order": {"agree": 3, "disagree": 0}, "mean_difference": 0.0733, "mean_absolute_difference_as_percent_of_the_mean_size": 9.8, "mean_absolute_difference_in_changes_between_members_as_percent_of_their_mean_size": 14.1}, "HSE06-D3 against r²SCAN+rVV10": {"on_each_member's_sign": {"agree": 2, "disagree": 0}, "on_each_pair's_order": {"agree": 1, "disagree": 0}, "mean_difference": 0.105, "mean_absolute_difference_as_percent_of_the_mean_size": 6.9, "mean_absolute_difference_in_changes_between_members_as_percent_of_their_mean_size": 6.2}, "ωB97M-V against r²SCAN+rVV10": {"on_each_member's_sign": {"agree": 2, "disagree": 0}, "on_each_pair's_order": {"agree": 1, "disagree": 0}, "mean_difference": 0.035, "mean_absolute_difference_as_percent_of_the_mean_size": 2.3, "mean_absolute_difference_in_changes_between_members_as_percent_of_their_mean_size": 1.7}}}]}